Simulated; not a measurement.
{"reaction": "Hf(N(CH3)2)3Cp + SiH4 → Hf(N(CH3)2)2(SiH3)Cp + HN(CH3)2", "what": "Silylation in the gas: the SiH3 of SiH4 takes the place of N(CH3)2 on Hf, and that leaves with its H.", "abbreviations": {"Cp": "cyclopentadienyl, C5H5"}, "about": "One reaction of two uncharged molecules in the gas. The first is a precursor for atomic layer or chemical vapour deposition, a fragment of one or the product of its earlier exchanges, and the other a co-reactant, etchant, by-product or radical that it may meet. Such reactions run where doses overlap, and are only analogues of those on a surface. The reaction was listed by rule, so the same pair may react faster in another way, and its molecules may never have been made. Each is taken as a monomer, though some, such as BH3 and many of Al's, dimerise. Formulas show which atoms are joined, and no multiple bonds.", "method": {"program": "PySCF 2.15.1, in Gaussian basis sets with density fitting. Elements beyond Kr have scalar-relativistic core potentials, and lighter ones no relativity.", "search": "The learned potential OrbMol-v2 searched each molecule's shapes, conformers and spins. It sought the path from random guesses with the bonds half made, and by drawing the free molecules together, and followed each saddle down on both sides. Isomers of one complex are taken to interconvert freely.", "structures": "The lowest few forms of each molecule and the lowest path's saddles were relaxed in ωB97X-D3(BJ), in def2-TZVP with def2-SVP on C and H. So were that path's intermediates, and the reactants' complex and the deepest one where the potential binds them by over 34 kJ/mol, in one whole spin. That functional also gave the harmonic vibrations (by finite differences), the dipoles, the Mayer bond orders and the Hirshfeld charges, whose free atoms are spherical, spin-restricted Hartree–Fock ones.", "energies": "Single points on those structures in def2-TZVPD, with no counterpoise correction. ωB97M-V is the main method, and each molecule has the spin that is lowest in it. Open shells are unrestricted, and so is a singlet saddle, pair's complex or molecule with a partly filled d shell, where ωB97X-D3(BJ) finds that lower. Those states were tested for stability only in that functional, from which the others start. The d⁰ molecules of Cr, Ru and Os were tested too, unless a doubt says otherwise, but are taken as open shells only where all four functionals prefer that by 8 kJ/mol or more, since exact exchange favours it. Other singlet molecules are restricted and untested. r²SCAN has no exact exchange, and usually puts barriers too low. Spin–orbit coupling is left out, but for the levels of free O, OH and halogen atoms, which are from separate first-order PBE0 runs in our DFT code.", "thermal_terms": "Ideal gases at 1 bar, of rigid rotors with unscaled harmonic vibrations, each in one conformer. The entropy of modes under about 100 cm⁻¹ is damped by Grimme's formula. All the methods share these terms.", "rates": "Transition-state theory from the free reactants over each saddle, with Eckart's tunnelling. That is in series with their meeting, as hard spheres 5 Å across, and with the products' parting, by detailed balance with such a meeting (or for a single product, with its falling apart at kT/h). They're forward rates, in the limit of high pressure, with any complex in a steady state. An error of 10 kJ/mol changes one eightfold at 300 °C. The shared entropies' error can be tenfold too, and isn't in the spread."}, "known_errors": ["Against measurements on small molecules, ωB97M-V missed three of our five marks. Its reaction enthalpies are off by 7 kJ/mol on average (8%) in 27 cases with no transition metal, which passed, and by 20 (24%) in 14 with one, which missed. Its 16 rates of abstraction are off threefold on average, which passed. Its 12 other rates are off twentyfold, and their changes between like cases by 106%, which missed. The worst are its only two of transition metals: Ti(NMe2)4 with NH3 is ten million times too slow, for no known reason, and Fe(CO)4 with H2, which changes spin, 20,000 times too fast. Its 20 activation energies are off by 7 kJ/mol (42%), which missed. In that order CCSD(T), which lacks that Ti case, is off by 6%, 16%, elevenfold, eightfold and 21%. Four more cases have no calculated rate. Nearly all the rates are of silanes and germanes, and none is of Mo, W, Ru, Rh or Ir, nor of an exchange between centres, a silylation, an addition to an oxo or a transfer of O.", "In 47 random cases with a rate, most of them small, a separate search from other random starts gave one over ten times higher in 1 (2%), by 300,000 times, and over ten times lower in 2.", "DFT refines only the potential's lowest saddle for a stage, unless that fails. "], "molecules": {"Hf(N(CH3)2)3Cp": {"spin": "singlet", "reacting_bonds": ["Hf–N 2.05 Å, order 1.04"], "charges_e": ["Hf +0.63"], "dipole_D": 0.23, "symmetry_number": 1}, "SiH4": {"spin": "singlet", "reacting_bonds": ["H–Si 1.48 Å, order 0.96"], "dipole_D": 0.0, "symmetry_number": 12}, "Hf(N(CH3)2)2(SiH3)Cp": {"spin": "singlet", "reacting_bonds": ["Hf–Si 2.72 Å, order 0.91"], "charges_e": ["Hf +0.52"], "dipole_D": 3.8, "symmetry_number": 1}, "HN(CH3)2": {"spin": "singlet", "reacting_bonds": ["H–N 1.01 Å, order 0.98"], "dipole_D": 1.07, "symmetry_number": 1}}, "reaction_enthalpy_at_298_K_kJ_mol": {"ωB97M-V": 75.7, "PW6B95-D3(BJ)": 67.7, "PBE0-D3(BJ)": 60.5, "r²SCAN-D4": 73.9, "range": "15.2 kJ/mol, 22% of their mean size", "signs": "agree"}, "of_which_zero_point_kJ_mol": 11.5, "reaction_entropy_at_298_K_J_mol_K": 33.3, "ωB97M-V_reaction_free_energy_at_1_bar_kJ_mol": {"100 °C": 63.1, "200 °C": 59.6, "300 °C": 56.1, "400 °C": 52.6}, "paths": [{"whole_spin": "singlet", "tries": 336, "path": "The lowest found. A lower one may exist.", "stages": [{"saddle_between": "the reactants' complex and the products' complex, by descents in DFT", "imaginary_mode_cm-1": "63i", "enthalpy_over_the_free_reactants_at_298_K_kJ_mol": {"ωB97M-V": 116.0, "PW6B95-D3(BJ)": 109.5, "PBE0-D3(BJ)": 99.1, "r²SCAN-D4": 111.6, "range": "16.9 kJ/mol, 15% of their mean size", "signs": "agree"}, "of_which_zero_point_kJ_mol": 11.4, "entropy_at_298_K_J_mol_K": -158.8, "parting": ["Hf–N 2.26 Å, order 0.52", "H–Si 2.18 Å, order 0.47"], "forming": ["Hf–Si 4.05 Å, order 0.21", "H–N 1.10 Å, order 0.65"], "charge_on_the_first_reactants_atoms_e": 0.46, "structure_Å": "Hf 0.00 0.00 0.00; C 2.04 2.47 -0.64; H 2.53 1.82 -1.39; H 2.81 2.76 0.10; H 1.72 3.39 -1.16; N 0.93 1.80 -0.01; C 0.30 2.66 0.98; H -0.04 3.62 0.54; H 0.99 2.91 1.81; H -0.59 2.18 1.42; C -2.61 1.69 -0.59; H -3.38 2.03 0.13; H -1.88 2.50 -0.71; H -3.11 1.55 -1.56; N -1.97 0.48 -0.14; C -2.89 -0.64 -0.05; H -3.38 -0.86 -1.02; H -3.69 -0.44 0.69; H -2.38 -1.56 0.29; C -0.56 0.00 3.17; H -0.41 1.07 3.33; H -1.59 -0.17 2.82; H -0.43 -0.53 4.13; N 0.37 -0.52 2.16; C 1.77 -0.42 2.60; H 2.43 -0.92 1.87; H 2.07 0.64 2.68; H 1.91 -0.90 3.58; C 2.02 -0.86 -1.26; H 3.01 -0.47 -1.02; C 1.40 -1.98 -0.65; H 1.81 -2.63 0.13; C 0.12 -2.15 -1.24; H -0.60 -2.93 -0.98; C -0.05 -1.13 -2.21; H -0.94 -0.98 -2.83; C 1.11 -0.32 -2.21; H 1.28 0.55 -2.84; Si -0.79 -3.55 1.77; H 0.08 -1.59 2.08; H -1.22 -4.40 2.94; H 0.21 -4.49 1.10; H -1.97 -3.78 0.83"}], "lowest_complexes_found": [{"what": "the reactants' complex", "enthalpy_over_the_free_reactants_at_298_K_kJ_mol": {"ωB97M-V": -5.7, "PW6B95-D3(BJ)": -7.3, "PBE0-D3(BJ)": -5.7, "r²SCAN-D4": -3.4, "range": "3.9 kJ/mol, of values near zero", "signs": "agree"}, "entropy_at_298_K_J_mol_K": -110.9, "parting": ["Hf–N 2.07 Å, order 1.01", "H–Si 1.48 Å, order 0.94"], "forming": ["Hf–Si 4.95 Å, order 0.00", "H–N 2.74 Å, order 0.00"], "charge_on_the_first_reactants_atoms_e": 0.01}, {"what": "the products' complex", "enthalpy_over_the_free_reactants_at_298_K_kJ_mol": {"ωB97M-V": 33.8, "PW6B95-D3(BJ)": 30.9, "PBE0-D3(BJ)": 27.3, "r²SCAN-D4": 43.4, "range": "16.1 kJ/mol, 48% of their mean size", "signs": "agree"}, "entropy_at_298_K_J_mol_K": -165.6, "parting": ["Hf–N 2.43 Å, order 0.36", "H–Si 2.68 Å, order 0.00"], "forming": ["Hf–Si 2.79 Å, order 0.80", "H–N 1.02 Å, order 0.93"], "charge_on_the_first_reactants_atoms_e": 0.2}]}], "rates": {"°C": [100, 200, 300, 400], "log10_rate_constant_cm3_per_molecule_and_s": {"ωB97M-V": [-30.9, -27.3, -24.9, -23.2], "PW6B95-D3(BJ)": [-30.0, -26.6, -24.3, -22.7], "PBE0-D3(BJ)": [-28.6, -25.4, -23.3, -21.9], "r²SCAN-D4": [-30.3, -26.8, -24.5, -22.8], "range": [2.3, 1.9, 1.6, 1.3]}, "ωB97M-V_log10_chance_per_collision": [-21.5, -18.0, -15.6, -13.9], "ωB97M-V_limited_at_300_°C_by": "a saddle", "ωB97M-V_tunnelling_factor_at_the_highest_saddle": [1.0, 1.0, 1.0, 1.0]}, "run_times": ["search over shapes, conformers and spins, with the learned potential OrbMol-v2, 2 runs (33 to 38 atoms): 180 to 230 s each on 16 vCPUs (AMD EPYC).", "ωB97X-D3(BJ) relaxations and vibrations, and single points in four functionals, in PySCF, 2 runs (33 to 38 atoms): 7,266 to 7,710 s each on 16 vCPUs (AMD EPYC).", "search over shapes, conformers and spins, with the learned potential OrbMol-v2, 2 runs (5 to 10 atoms): 13 to 25 s each on 4 vCPUs (AMD EPYC, Intel Xeon).", "ωB97X-D3(BJ) relaxations and vibrations, and single points in four functionals, in PySCF, 2 runs (5 to 10 atoms): 24 to 95 s each on 4 vCPUs (AMD EPYC).", "search for a reaction's path, with the learned potential OrbMol-v2 (43 atoms): 4,733 s on 16 vCPUs (AMD EPYC).", "ωB97X-D3(BJ) saddle search and vibrations, and single points in four functionals, in PySCF, 2 runs (43 atoms): 7,532 to 14,631 s each on 32 vCPUs (AMD EPYC).", "ωB97X-D3(BJ) relaxation of a complex, its vibrations, and single points in four functionals, in PySCF, 2 runs (43 atoms): 9,658 to 13,673 s each on 32 vCPUs (AMD EPYC, Intel Xeon).", "search for a reaction's path, with the learned potential OrbMol-v2 (43 atoms): 4,742 s on 32 vCPUs (AMD EPYC)."]}